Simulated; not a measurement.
{"series": "Adsorption of the compounds MH4 on 4H-SiC(0001), with one H on each top Si atom", "what_changes": "the central atom M", "about": "These values are gathered from the members' own records, and the series may have further members that aren't given here. A pair of members is compared in the methods that have both. The methods disagree on it if two put it in opposite orders, each by more than any stated margin, and it's otherwise too close to tell if one is within that margin. Signs are counted likewise. A percentage is null where the mean size is within the margin. Agreement between methods doesn't show that they're right.", "quantities": [{"quantity": "adsorption energy, in eV", "methods_and_checks": ["Plane-wave PAW DFT, with one adsorbate in a periodic slab's cell. A learned potential proposed the poses, r²SCAN+rVV10 relaxed the best, and the other functionals took its lowest structure, which they relaxed again on metals and left as it was elsewhere, so another form may be lower in them. Each value is for the lowest structure found in which the adsorbate stays whole, counted from the clean slab and the free adsorbate, and is negative for binding. A member that reacted in every start, or in effect in its lowest structure, is missing. Reactions weren't searched for and no barrier was calculated, so a member with no remark on a lower product may be only metastable too. Members can also differ in their cell, as each one's coverage shows, and unlike surfaces in their slab's thickness and in how fully they're ended."], "members": [{"member": "CH4", "note": "1.0 per nm²; no bond to the surface; its class is unchecked against measurements", "r²SCAN+rVV10": -0.09, "rev-vdW-DF2": -0.09, "RPBE-D3": -0.11, "HSE06-D3": -0.13, "ωB97M-V": -0.11}, {"member": "SiH4", "note": "1.0 per nm²; no bond to the surface; its class is unchecked against measurements", "r²SCAN+rVV10": -0.13, "rev-vdW-DF2": -0.14, "RPBE-D3": -0.15, "HSE06-D3": -0.21, "ωB97M-V": -0.17}, {"member": "GeH4", "note": "1.0 per nm²; no bond to the surface; its class is unchecked against measurements", "r²SCAN+rVV10": -0.13, "rev-vdW-DF2": -0.14, "RPBE-D3": -0.16, "HSE06-D3": -0.23, "ωB97M-V": -0.18}], "agreement": {"margin": 0.05, "all methods": {"on_each_member's_sign": {"agree": 3, "disagree": 0}, "on_each_pair's_order": {"agree": 0, "disagree": 0, "too_close_to_tell": 3}}, "rev-vdW-DF2 against r²SCAN+rVV10": {"on_each_member's_sign": {"agree": 3, "disagree": 0}, "on_each_pair's_order": {"agree": 0, "disagree": 0, "too_close_to_tell": 3}, "mean_difference": -0.00667, "mean_absolute_difference_as_percent_of_the_mean_size": 5.7, "mean_absolute_difference_in_changes_between_members_as_percent_of_their_mean_size": null}, "RPBE-D3 against r²SCAN+rVV10": {"on_each_member's_sign": {"agree": 3, "disagree": 0}, "on_each_pair's_order": {"agree": 0, "disagree": 0, "too_close_to_tell": 3}, "mean_difference": -0.0233, "mean_absolute_difference_as_percent_of_the_mean_size": 20.0, "mean_absolute_difference_in_changes_between_members_as_percent_of_their_mean_size": null}, "HSE06-D3 against r²SCAN+rVV10": {"on_each_member's_sign": {"agree": 3, "disagree": 0}, "on_each_pair's_order": {"agree": 0, "disagree": 0, "too_close_to_tell": 3}, "mean_difference": -0.0733, "mean_absolute_difference_as_percent_of_the_mean_size": 62.9, "mean_absolute_difference_in_changes_between_members_as_percent_of_their_mean_size": null}, "ωB97M-V against r²SCAN+rVV10": {"on_each_member's_sign": {"agree": 3, "disagree": 0}, "on_each_pair's_order": {"agree": 0, "disagree": 0, "too_close_to_tell": 3}, "mean_difference": -0.0367, "mean_absolute_difference_as_percent_of_the_mean_size": 31.4, "mean_absolute_difference_in_changes_between_members_as_percent_of_their_mean_size": null}}}]}